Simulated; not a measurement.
{"series": "Adsorption of SiH3(NMe2) on β-Si₃N₄(0001)", "what_changes": "how the surface is ended", "about": "These values are gathered from the members' own records, and the series may have further members that aren't given here. A pair of members is compared in the methods that have both. The methods disagree on it if two put it in opposite orders, each by more than any stated margin, and it's otherwise too close to tell if one is within that margin. Signs are counted likewise. A percentage is null where the mean size is within the margin. Agreement between methods doesn't show that they're right.", "quantities": [{"quantity": "adsorption energy, in eV", "methods_and_checks": ["Plane-wave PAW DFT, with one adsorbate in a periodic slab's cell. A learned potential proposed the poses, r²SCAN+rVV10 relaxed the best, and the other functionals took its lowest structure, which they relaxed again on metals and left as it was elsewhere, so another form may be lower in them. Each value is for the lowest structure found in which the adsorbate stays whole, counted from the clean slab and the free adsorbate, and is negative for binding. A member that reacted in every start, or in effect in its lowest structure, is missing. Reactions weren't searched for and no barrier was calculated, so a member with no remark on a lower product may be only metastable too. Members can also differ in their cell, as each one's coverage shows, and unlike surfaces in their slab's thickness and in how fully they're ended."], "members": [{"member": "bare β-Si₃N₄(0001)", "note": "0.7 per nm²; N bonded to the surface's Si at 1.91 Å; counted from a metastable form of the clean slab; the search also met a lower product of a reaction, at -5.63 eV in r²SCAN+rVV10; its class is unchecked against measurements", "r²SCAN+rVV10": -2.26, "rev-vdW-DF2": -2.08, "RPBE-D3": -1.93, "HSE06-D3": -2.4, "ωB97M-V": -2.38}, {"member": "β-Si₃N₄(0001) with 6.0 Cl and 6.0 NH per nm²", "note": "0.7 per nm²; no bond to the surface; its class is unchecked against measurements", "r²SCAN+rVV10": -0.32, "rev-vdW-DF2": -0.3, "RPBE-D3": -0.32, "HSE06-D3": -0.38, "ωB97M-V": -0.37}, {"member": "β-Si₃N₄(0001) with 6.0 F and 6.0 NH per nm²", "note": "0.7 per nm²; no bond to the surface; its class is unchecked against measurements", "r²SCAN+rVV10": -0.51, "rev-vdW-DF2": -0.44, "RPBE-D3": -0.46, "HSE06-D3": -0.57, "ωB97M-V": -0.56}, {"member": "β-Si₃N₄(0001) with 6.0 Si–H and 6.0 NH per nm²", "note": "0.7 per nm²; hydrogen-bonded; its class is unchecked against measurements", "r²SCAN+rVV10": -0.48, "rev-vdW-DF2": -0.47, "RPBE-D3": -0.52, "HSE06-D3": -0.6, "ωB97M-V": -0.56}, {"member": "β-Si₃N₄(0001) with 6.0 NH₂ and 6.0 NH per nm²", "note": "0.7 per nm²; hydrogen-bonded; its class is unchecked against measurements", "r²SCAN+rVV10": -0.4, "rev-vdW-DF2": -0.37, "RPBE-D3": -0.42, "HSE06-D3": -0.45, "ωB97M-V": -0.42}, {"member": "β-Si₃N₄(0001) with 6.0 OH and 6.0 NH per nm²", "note": "0.7 per nm²; hydrogen-bonded; counted from a metastable form of the clean slab; its class is unchecked against measurements", "r²SCAN+rVV10": -0.68, "rev-vdW-DF2": -0.68, "RPBE-D3": -0.65, "HSE06-D3": -0.74, "ωB97M-V": -0.67}], "agreement": {"margin": 0.05, "all methods": {"on_each_member's_sign": {"agree": 6, "disagree": 0}, "on_each_pair's_order": {"agree": 12, "disagree": 0, "too_close_to_tell": 3}}, "rev-vdW-DF2 against r²SCAN+rVV10": {"on_each_member's_sign": {"agree": 6, "disagree": 0}, "on_each_pair's_order": {"agree": 14, "disagree": 0, "too_close_to_tell": 1}, "mean_difference": 0.0517, "mean_absolute_difference_as_percent_of_the_mean_size": 6.7, "mean_absolute_difference_in_changes_between_members_as_percent_of_their_mean_size": 10.3}, "RPBE-D3 against r²SCAN+rVV10": {"on_each_member's_sign": {"agree": 6, "disagree": 0}, "on_each_pair's_order": {"agree": 13, "disagree": 0, "too_close_to_tell": 2}, "mean_difference": 0.0583, "mean_absolute_difference_as_percent_of_the_mean_size": 10.1, "mean_absolute_difference_in_changes_between_members_as_percent_of_their_mean_size": 19.8}, "HSE06-D3 against r²SCAN+rVV10": {"on_each_member's_sign": {"agree": 6, "disagree": 0}, "on_each_pair's_order": {"agree": 14, "disagree": 0, "too_close_to_tell": 1}, "mean_difference": -0.0817, "mean_absolute_difference_as_percent_of_the_mean_size": 10.5, "mean_absolute_difference_in_changes_between_members_as_percent_of_their_mean_size": 6.0}, "ωB97M-V against r²SCAN+rVV10": {"on_each_member's_sign": {"agree": 6, "disagree": 0}, "on_each_pair's_order": {"agree": 13, "disagree": 0, "too_close_to_tell": 2}, "mean_difference": -0.0517, "mean_absolute_difference_as_percent_of_the_mean_size": 7.1, "mean_absolute_difference_in_changes_between_members_as_percent_of_their_mean_size": 7.9}}}]}